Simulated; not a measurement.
{"reaction": "Sc(Me-amd)3 + CH3OH → Sc(Me-amd)2(CH3O) + HMe-amd", "what": "Protolysis in the gas: the CH3O of CH3OH takes the place of Me-amd on Sc, and that leaves with its H.", "abbreviations": {"HMe-amd": "N,N'-dimethylacetamidine, C4H10N2", "Me-amd": "N,N'-dimethylacetamidinate, C4H9N2"}, "about": "One reaction of two uncharged molecules in the gas. The first is a precursor for atomic layer or chemical vapour deposition, a fragment of one or the product of its earlier exchanges, and the other a co-reactant, etchant, by-product or radical that it may meet. Such reactions run where doses overlap, and are only analogues of those on a surface. The reaction was listed by rule, so the same pair may react faster in another way, and its molecules may never have been made. Each is taken as a monomer, though some, such as BH3 and many of Al's, dimerise. Formulas show which atoms are joined, and no multiple bonds.", "method": {"program": "PySCF 2.15.1, in Gaussian basis sets with density fitting. Elements beyond Kr have scalar-relativistic core potentials, and lighter ones no relativity.", "search": "The learned potential OrbMol-v2 searched each molecule's shapes, conformers and spins. It sought the path from random guesses with the bonds half made, and by drawing the free molecules together, and followed each saddle down on both sides. Isomers of one complex are taken to interconvert freely.", "structures": "The lowest few forms of each molecule and the lowest path's saddles were relaxed in ωB97X-D3(BJ), in def2-TZVP with def2-SVP on C and H. So were that path's intermediates, and the reactants' complex and the deepest one where the potential binds them by over 34 kJ/mol, in one whole spin. That functional also gave the harmonic vibrations (by finite differences), the dipoles, the Mayer bond orders and the Hirshfeld charges, whose free atoms are spherical, spin-restricted Hartree–Fock ones.", "energies": "Single points on those structures in def2-TZVPD, with no counterpoise correction. ωB97M-V is the main method, and each molecule has the spin that is lowest in it. Open shells are unrestricted, and so is a singlet saddle, pair's complex or molecule with a partly filled d shell, where ωB97X-D3(BJ) finds that lower. Those states were tested for stability only in that functional, from which the others start. The d⁰ molecules of Cr, Ru and Os were tested too, unless a doubt says otherwise, but are taken as open shells only where all four functionals prefer that by 8 kJ/mol or more, since exact exchange favours it. Other singlet molecules are restricted and untested. r²SCAN has no exact exchange, and usually puts barriers too low. Spin–orbit coupling is left out, but for the levels of free O, OH and halogen atoms, which are from separate first-order PBE0 runs in our DFT code.", "thermal_terms": "Ideal gases at 1 bar, of rigid rotors with unscaled harmonic vibrations, each in one conformer. The entropy of modes under about 100 cm⁻¹ is damped by Grimme's formula. All the methods share these terms.", "rates": "Transition-state theory from the free reactants over each saddle, with Eckart's tunnelling. That is in series with their meeting, as hard spheres 5 Å across, and with the products' parting, by detailed balance with such a meeting (or for a single product, with its falling apart at kT/h). They're forward rates, in the limit of high pressure, with any complex in a steady state. An error of 10 kJ/mol changes one eightfold at 300 °C. The shared entropies' error can be tenfold too, and isn't in the spread."}, "known_errors": ["Against measurements on small molecules, ωB97M-V missed three of our five marks. Its reaction enthalpies are off by 7 kJ/mol on average (8%) in 27 cases with no transition metal, which passed, and by 20 (24%) in 14 with one, which missed. Its 16 rates of abstraction are off threefold on average, which passed. Its 12 other rates are off twentyfold, and their changes between like cases by 106%, which missed. The worst are its only two of transition metals: Ti(NMe2)4 with NH3 is ten million times too slow, for no known reason, and Fe(CO)4 with H2, which changes spin, 20,000 times too fast. Its 20 activation energies are off by 7 kJ/mol (42%), which missed. In that order CCSD(T), which lacks that Ti case, is off by 6%, 16%, elevenfold, eightfold and 21%. Four more cases have no calculated rate. Nearly all the rates are of silanes and germanes, and none is of Mo, W, Ru, Rh or Ir, nor of an exchange between centres, a silylation, an addition to an oxo or a transfer of O.", "In 47 random cases with a rate, most of them small, a separate search from other random starts gave one over ten times higher in 1 (2%), by 300,000 times, and over ten times lower in 2.", "DFT refines only the potential's lowest saddle for a stage, unless that fails. "], "molecules": {"Sc(Me-amd)3": {"spin": "singlet", "reacting_bonds": ["Sc–N 2.18 Å, order 0.49; summed over that group's 2 donor atoms, 0.99"], "charges_e": ["Sc +0.50"], "dipole_D": 1.21, "symmetry_number": 3}, "CH3OH": {"spin": "singlet", "reacting_bonds": ["H–O 0.96 Å, order 0.98"], "dipole_D": 1.78, "symmetry_number": 1}, "Sc(Me-amd)2(CH3O)": {"spin": "singlet", "reacting_bonds": ["Sc–O 1.87 Å, order 0.87"], "charges_e": ["Sc +0.59"], "dipole_D": 2.51, "symmetry_number": 2}, "HMe-amd": {"spin": "singlet", "reacting_bonds": ["H–N 1.00 Å, order 0.97"], "dipole_D": 2.53, "symmetry_number": 1}}, "reaction_enthalpy_at_298_K_kJ_mol": {"ωB97M-V": 6.2, "PW6B95-D3(BJ)": 0.9, "PBE0-D3(BJ)": 2.7, "r²SCAN-D4": 1.8, "range": "5.3 kJ/mol, of values near zero", "signs": "too near zero to tell"}, "of_which_zero_point_kJ_mol": 1.1, "reaction_entropy_at_298_K_J_mol_K": 55.7, "ωB97M-V_reaction_free_energy_at_1_bar_kJ_mol": {"100 °C": -14.6, "200 °C": -20.3, "300 °C": -25.9, "400 °C": -31.6}, "paths": [{"whole_spin": "singlet", "tries": 208, "path": "The lowest found. A lower one may exist.", "stages": [{"saddle_between": "the reactants' complex and the products' complex, by descents in DFT", "imaginary_mode_cm-1": "15i", "enthalpy_over_the_free_reactants_at_298_K_kJ_mol": {"ωB97M-V": -50.8, "PW6B95-D3(BJ)": -46.5, "PBE0-D3(BJ)": -52.6, "r²SCAN-D4": -61.0, "range": "14.5 kJ/mol, 28% of their mean size", "signs": "agree"}, "of_which_zero_point_kJ_mol": 5.0, "entropy_at_298_K_J_mol_K": -200.6, "parting": ["Sc–N 2.19 Å, order 0.50; summed over that group's 2 donor atoms, 0.61", "H–O 1.08 Å, order 0.71"], "forming": ["Sc–O 2.20 Å, order 0.45", "H–N 1.47 Å, order 0.23"], "charge_on_the_first_reactants_atoms_e": -0.02, "structure_Å": "Sc 0.00 0.00 0.00; C -0.19 3.07 1.32; H -0.97 3.55 0.69; H 0.78 3.31 0.86; H -0.22 3.55 2.31; N -0.33 1.63 1.40; C -1.48 1.06 1.77; C -2.69 1.85 2.21; H -3.29 1.28 2.93; H -2.40 2.81 2.65; H -3.32 2.05 1.33; N -1.49 -0.25 1.61; C -2.71 -1.01 1.77; H -3.54 -0.63 1.14; H -3.06 -1.03 2.82; H -2.52 -2.05 1.47; C 3.06 1.36 -0.55; H 4.03 1.05 -0.96; H 2.60 2.05 -1.28; H 3.25 1.95 0.37; N 2.16 0.25 -0.33; C 2.38 -0.62 0.65; C 3.61 -0.58 1.53; H 3.81 -1.56 1.97; H 4.49 -0.25 0.97; H 3.44 0.13 2.35; N 1.37 -1.46 0.85; C 1.33 -2.36 1.97; H 1.45 -1.85 2.95; H 0.35 -2.86 1.99; H 2.10 -3.15 1.91; C -0.94 -2.73 -1.39; H 0.09 -2.92 -1.08; H -1.04 -3.09 -2.44; H -1.60 -3.36 -0.76; N -1.22 -1.31 -1.25; C -2.43 -0.83 -1.54; C -3.54 -1.79 -1.94; H -3.23 -2.40 -2.79; H -4.47 -1.27 -2.20; H -3.75 -2.48 -1.10; N -2.61 0.47 -1.46; C -3.91 1.08 -1.65; H -3.82 2.17 -1.50; H -4.32 0.93 -2.67; H -4.67 0.72 -0.93; C 0.22 1.22 -2.88; H 1.20 0.72 -2.79; H -0.45 0.55 -3.45; H 0.35 2.16 -3.44; O -0.30 1.48 -1.59; H -1.35 1.22 -1.59"}], "lowest_complexes_found": [{"what": "the products' complex", "enthalpy_over_the_free_reactants_at_298_K_kJ_mol": {"ωB97M-V": -90.0, "PW6B95-D3(BJ)": -87.3, "PBE0-D3(BJ)": -89.0, "r²SCAN-D4": -92.9, "range": "5.6 kJ/mol, 6% of their mean size", "signs": "agree"}, "entropy_at_298_K_J_mol_K": -158.9, "parting": ["Sc–N 2.27 Å, order 0.33; summed over that group's 2 donor atoms, 0.37", "H–O 1.71 Å, order 0.10"], "forming": ["Sc–O 1.98 Å, order 0.63", "H–N 1.04 Å, order 0.87"], "charge_on_the_first_reactants_atoms_e": 0.16}, {"what": "the reactants' complex", "enthalpy_over_the_free_reactants_at_298_K_kJ_mol": {"ωB97M-V": -52.8, "PW6B95-D3(BJ)": -50.0, "PBE0-D3(BJ)": -47.7, "r²SCAN-D4": -54.8, "range": "7.1 kJ/mol, 14% of their mean size", "signs": "agree"}, "entropy_at_298_K_J_mol_K": -178.2, "parting": ["Sc–N 2.19 Å, order 0.48; summed over that group's 2 donor atoms, 0.87", "H–O 1.00 Å, order 0.87"], "forming": ["Sc–O 2.30 Å, order 0.37", "H–N 1.76 Å, order 0.04"], "charge_on_the_first_reactants_atoms_e": -0.09}]}], "rates": {"°C": [100, 200, 300, 400], "log10_rate_constant_cm3_per_molecule_and_s": {"ωB97M-V": [-9.9, -11.0, -11.8, -12.4], "PW6B95-D3(BJ)": [-10.4, -11.5, -12.2, -12.7], "PBE0-D3(BJ)": [-9.8, -10.9, -11.7, -12.2], "r²SCAN-D4": [-9.4, -10.0, -10.9, -11.6], "range": [1.0, 1.5, 1.3, 1.1]}, "ωB97M-V_log10_chance_per_collision": [-0.5, -1.7, -2.5, -3.1], "ωB97M-V_limited_at_300_°C_by": "a saddle", "ωB97M-V_tunnelling_factor_at_the_highest_saddle": [1.0, 1.0, 1.0, 1.0]}, "doubts": ["Some of these results are doubtful; see the notes after them."], "notes_on_the_results": {"doubts": ["Its highest saddle lies below the free reactants in electronic energy, where transition-state theory overstates the rate. No barrier was sought on the way into the complex before it."]}, "run_times": ["search over shapes, conformers and spins, with the learned potential OrbMol-v2, 2 runs (36 to 46 atoms): 168 to 242 s each on 16 vCPUs (AMD EPYC).", "ωB97X-D3(BJ) relaxations and vibrations, and single points in four functionals, in PySCF, 2 runs (36 to 46 atoms): 3,650 to 16,553 s each on 32 vCPUs (AMD EPYC).", "search over shapes, conformers and spins, with the learned potential OrbMol-v2, 2 runs (6 to 16 atoms): 12 to 56 s each on 4 vCPUs (AMD EPYC).", "ωB97X-D3(BJ) relaxations and vibrations, and single points in four functionals, in PySCF (6 atoms): 31 s on 4 vCPUs (AMD EPYC).", "ωB97X-D3(BJ) relaxations and vibrations, and single points in four functionals, in PySCF (16 atoms): 518 s on 8 vCPUs (Intel Xeon).", "search for a reaction's path, with the learned potential OrbMol-v2 (52 atoms): 3,612 s on 16 vCPUs (AMD EPYC).", "ωB97X-D3(BJ) saddle search and vibrations, and single points in four functionals, in PySCF (52 atoms): 53,275 s on 32 vCPUs (AMD EPYC).", "ωB97X-D3(BJ) relaxation of a complex, its vibrations, and single points in four functionals, in PySCF, 2 runs (52 atoms): 20,678 to 26,105 s each on 32 vCPUs (AMD EPYC).", "search for a reaction's path, with the learned potential OrbMol-v2 (52 atoms): 4,168 s on 32 vCPUs (AMD EPYC)."]}